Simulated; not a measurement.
{"material": "Fm-3m Co₂MnGa(100) on R-3m NaInS₂(10-14)", "family": "metals on semiconductors and insulators", "design": {"substrate": "NaInS2", "film": "Co2MnGa", "fit": 1}, "method": "One abrupt interface between two stoichiometric slabs in vacuum, at 0 K, with the film strained to the substrate. Indices are on the axes of each space group's standard setting. Each crystal was relaxed beforehand in r²SCAN+rVV10 in VASP. The learned potential PET-MAD ranked its faces and endings, and with D3 chose the arrangement, and but for magnetic metals and some other magnets set the film's thinning and inner displacements and each slab's far face, which DFT holds as they are. r²SCAN+rVV10 in our DFT code (PAW, 480 eV, dipole correction) relaxed up to 6 Å on each side of the interface, and the same atoms of each slab alone, for up to three pairs of endings. The values are those of the pair with the highest work of separation less the cost of its two cuts, which is the potential's less what the bare slabs gain in DFT. Band edges are those of the unstrained bulk crystals in HSE06, plus any spin–orbit shift from r²SCAN in VASP, lined up by the atoms' potentials in each slab's middle, and followed to the interface along any field there.", "check_against_measurements": {"summary": "The barriers were compared with published measurements on 249 pairs, whatever face was measured and with a pair's two barriers related by its measured gap, and were 0.45 eV off for electrons and 0.53 for holes (root mean square), with the largest misses on wide gaps. Their differences between two substrates under one metal beat predicting none, though for electrons only narrowly without the gaps of over 5 eV, but those between two metals on one substrate didn't: they were 0.44 eV off against 0.38, though 70% of those measured at 0.2 eV or more had the right sign. The works were compared with those of 62 pairs, mostly from liquid drops on ceramics or glass and then raised by 28% (the median by which the solid metals' calculated surface energies exceed their liquids' measured surface tensions), and were 0.76 J/m² too high on average, most of all on nitrides, SiC and diamond, and their differences were worse than predicting none (1.04 against 0.54 J/m²). The dipole is unchecked. Where two metals' barriers were calculated to differ by 0.65 eV or more, the measured difference was typically a third of that, so a ranking of metals is the calculation's, and may not hold in real contacts. The 25 electron barriers that were calculated at 0.6 eV or less, with 1.5 eV or more for holes, were 0.5 eV too low on average. About a fifth of the library was added after this comparison: most of its magnets, ordered alloys and semimetals, every crystal of over 24 atoms, and those with Pr, Nd or a noble gas. Eleven electron barriers with those metals, seven of them Cr's, were then 0.77 eV off, or 0.43 without Cr on BN, which was 2.2 eV too low. Three more were stopped unfinished.", "properties": {"electron barrier": {"bar": "missed, with an error in a change of substrate of 0.63 eV, against a bar of 0.40 and 1.31 for predicting no change", "least_change_taken_as_resolved": "0.65 eV"}, "hole barrier": {"bar": "missed, with an error in a change of substrate of 0.80 eV, against a bar of 0.40 and 1.71 for predicting no change", "least_change_taken_as_resolved": "0.8 eV"}}, "failed": {"a barrier's change between two metals on one substrate": "an error of 0.44 eV, against a bar of 0.40 and 0.38 for predicting no change", "work of separation": "an error in a change of 1.04 J/m², against a bar of 0.45 and 0.54 for predicting no change"}}, "known_limit": "Against measurements of liquid metals on crystals with a gap, this method's works of separation did worse than predicting no change. They are those of ideal, clean faces, and can be many times the measured ones, above all on diamond, SiC and nitrides. Our DFT code often warns that a k-mesh, which is shifted off Γ, lacks the crystal's symmetry. For 107 bulk crystals with that warning, the HSE06 gaps were within 0.1 eV of VASP's. Its effect on the slabs is untested.", "warnings": ["r²SCAN often makes a magnetic metal's moments too large, as it may Co₂MnGa's.", "Nothing tests how far the two crystals would react in time, or whether this interface could be grown. Other faces, endings or oxygen contents can give very different values."], "substrate": {"formula": "NaInS2", "space_group": "R-3m", "lattice_lengths_A": [3.808, 3.808, 19.697], "face": "(10-14)", "cells_in_the_ending": 1, "outer_planes_before_relaxing": "NaInS₂, NaInS₂ at 2.8 Å", "on_the_relaxed_bare_face": "each element's outermost atom lies at a depth of 0.0 Å for S, 0.2 Å for Na and 0.4 Å for In", "hse06_gap_eV": 2.8, "r2scan_rvv10_gap_without_spin_orbit_coupling_eV": 2.29, "spin_orbit_coupling_included": true, "bare_ionisation_energy_eV": 6.07, "bare_electron_affinity_eV": 3.27}, "film": {"formula": "Co2MnGa", "space_group": "Fm-3m", "lattice_lengths_A": [5.66, 5.66, 5.66], "face": "(100)", "cells_in_the_ending": 1, "outer_planes_before_relaxing": "Co₂, MnGa at 1.4 Å, Co₂ at 2.8 Å", "on_the_relaxed_bare_face": "each element's outermost atom lies at a depth of 0.0 Å for Co, 1.6 Å for Ga and 1.6 Å for Mn", "note": "The lattice lengths are the unstrained crystal's, and the bare levels the strained film's.", "bare_work_function_eV": 4.37}, "fit": "2 cells of Co₂MnGa(100) on 1 of NaInS₂(10-14), with [011] along [1-210], in 30.1 Å² and 68 atoms; the film is strained by −1.3% and −4.9% in the plane and +3.4% along its normal", "values": {"electron_barrier_eV": 0.35, "hole_barrier_eV": 2.45, "work_of_separation_J_per_m2": 1.94, "shortest_distance_across_A": 2.18, "interface_dipole_eV": 0.75}, "standard_errors": {}, "definitions": {"electron_barrier_eV": "The substrate's conduction edge less the Fermi level.", "hole_barrier_eV": "The Fermi level less the substrate's valence edge.", "work_of_separation_J_per_m2": "The energy to part the interface into two relaxed slabs, with the film still strained.", "shortest_distance_across_A": "The shortest distance between an atom of the substrate and one of the film.", "interface_dipole_eV": "How far joining raises the film's levels against the substrate's, from where a common vacuum level puts them."}, "search": ["the learned potential PET-MAD, with D3's dispersion, relaxed 32 placings of 2 pairs of endings, and has a work of separation of 1.85 J/m² for this one", "NaInS₂ ends, before relaxing and in one cell of its face, in NaInS₂, NaInS₂ at 2.8 Å", "Co₂MnGa ends, before relaxing and in one cell of its face, in Co₂, MnGa at 1.4 Å, Co₂ at 2.8 Å", "the potential has no spin, and was given Ni in place of Co and Cr in place of Mn", "in the search, magnetic Co₂MnGa kept its bulk's structure throughout"], "other_endings": ["in the same DFT with Co₂MnGa ending in MnGa, Co₂ at 1.4 Å, MnGa at 2.8 Å, which ranks 0.98 J/m² behind: electron barrier 0.68 eV, hole barrier 2.12 eV, dipole −0.08 eV and work of separation 1.10 J/m², with a bare work function of 3.87 eV for Co₂MnGa and Mn–S nearest across (its joined cell's furthest atom, of Mn, moved 0.22 Å)"], "bonding": "shortest distance across 2.18 Å (Co–S, the film's atom first); contacts within 1.17 times their covalent radii and 0.7 Å of both atoms' shortest: Co–S 26.6 per nm² at 2.18–2.39 Å, Co–In 13.3 per nm² at 2.53–2.65 Å, Mn–S 6.6 per nm² at 2.72–2.74 Å, Co–Na 6.6 per nm² at 2.89–2.90 Å", "magnetism": ["bulk Co₂MnGa is ferromagnetic, with 0.8 µB on Co and 3.0 µB on Mn and 4.4 µB for each formula unit, which came lowest from 10 collinear starts in VASP's r²SCAN before it was relaxed, by 36 meV for each magnetic atom; longer and non-collinear orders weren't tried, and the real crystal's may differ", "in our DFT code's spheres, which differ from VASP's, its magnetic atoms nearest the interface have 0.7 to 0.8 µB on Co, against 1.8 to 1.9 µB on Co at the bare face; inside the slab they have 2.9 µB on Mn and 0.9 µB on Co", "with spins started as in the bulk, the joined cell has 46.6 µB, and its parts 51.3"], "moments_of_the_structures_atoms_bohr_magnetons": [0.0, 0.0, 0.0, -0.0, -0.0, 0.0, -0.0, 0.0, -0.0, -0.0, 0.0, 0.0, -0.0, 0.0, 0.0, -0.0, -0.0, -0.0, -0.0, 0.0, -0.02, -0.0, -0.02, -0.03, 0.02, -0.01, -0.04, 0.01, 3.61, -0.07, 1.13, 1.14, 2.87, -0.07, 0.9, 0.89, 2.86, -0.07, 0.89, 0.89, 2.89, -0.07, 1.01, 1.02, 2.99, -0.06, 0.79, 0.75, 3.61, -0.07, 1.13, 1.14, 2.86, -0.07, 0.9, 0.89, 2.86, -0.07, 0.89, 0.89, 2.86, -0.07, 1.0, 1.01, 2.97, -0.07, 0.74, 0.68], "structure": {"cell_A": [[3.808, 0.0, 0.0], [0.0, 7.902, 0.0], [0.0, 0.0, 44.8]], "symbols": "S Na In S S Na In S S Na In S S Na In S S Na In S S Na In S S Na In S Mn Ga Co Co Mn Ga Co Co Mn Ga Co Co Mn Ga Co Co Mn Ga Co Co Mn Ga Co Co Mn Ga Co Co Mn Ga Co Co Mn Ga Co Co Mn Ga Co Co", "substrate_atoms": 28, "positions_from_the_learned_potential_A": [[1.91, 6.94, 6.52], [0.0, 4.76, 6.68], [0.0, 0.69, 6.95], [1.9, 2.56, 6.82], [0.0, 0.84, 9.49], [1.9, 6.6, 9.43], [1.9, 2.69, 9.47], [3.81, 4.49, 9.56], [1.9, 2.69, 12.13], [3.81, 0.56, 12.23], [3.81, 4.51, 12.23], [1.9, 6.34, 12.32], [3.81, 4.52, 14.87], [1.9, 2.4, 14.97], [1.9, 6.35, 14.97], [3.81, 0.27, 15.06], [1.9, 6.36, 17.61], [3.81, 4.23, 17.71], [3.81, 0.28, 17.71], [1.9, 2.11, 17.8], [3.81, 0.28, 20.37], [1.9, 6.06, 20.42], [1.9, 2.09, 20.39], [3.81, 3.94, 20.74], [1.91, 1.93, 23.78], [0.01, 0.12, 22.96], [0.01, 4.08, 23.27], [1.91, 6.21, 23.83], [1.91, 6.07, 38.28], [0.01, 0.15, 38.28], [0.01, 6.07, 36.82], [1.91, 0.15, 36.82], [0.01, 0.15, 35.36], [1.91, 6.07, 35.36], [1.91, 0.15, 33.89], [0.01, 6.07, 33.89], [1.91, 6.07, 32.43], [0.01, 0.15, 32.43], [0.01, 6.07, 30.97], [1.91, 0.15, 30.97], [0.01, 0.15, 29.5], [1.91, 6.07, 29.5], [1.91, 0.15, 28.04], [0.01, 6.07, 28.04], [1.91, 6.07, 26.58], [0.01, 0.15, 26.58], [0.01, 6.07, 25.12], [1.91, 0.15, 25.12], [1.91, 2.12, 38.28], [0.01, 4.1, 38.28], [0.01, 2.12, 36.82], [1.91, 4.1, 36.82], [0.01, 4.1, 35.36], [1.91, 2.12, 35.36], [1.91, 4.1, 33.89], [0.01, 2.12, 33.89], [1.91, 2.12, 32.43], [0.01, 4.1, 32.43], [0.01, 2.12, 30.97], [1.91, 4.1, 30.97], [0.01, 4.1, 29.5], [1.91, 2.12, 29.5], [1.91, 4.1, 28.04], [0.01, 2.12, 28.04], [1.91, 2.12, 26.58], [0.01, 4.1, 26.58], [0.01, 2.12, 25.12], [1.91, 4.1, 25.12]], "relaxed_positions_A": [[1.91, 6.94, 6.52], [0.0, 4.76, 6.68], [0.0, 0.69, 6.95], [1.9, 2.56, 6.82], [0.0, 0.84, 9.49], [1.9, 6.6, 9.43], [1.9, 2.69, 9.47], [3.81, 4.49, 9.56], [1.9, 2.69, 12.13], [3.81, 0.56, 12.23], [3.81, 4.51, 12.23], [1.9, 6.34, 12.32], [3.81, 4.52, 14.87], [1.9, 2.4, 14.97], [1.9, 6.35, 14.97], [3.81, 0.27, 15.06], [1.9, 6.36, 17.61], [3.81, 4.23, 17.71], [3.81, 0.28, 17.71], [1.9, 2.11, 17.8], [3.81, 0.18, 20.3], [1.9, 6.05, 20.46], [1.91, 2.06, 20.51], [3.81, 4.02, 20.75], [1.91, 1.95, 23.85], [0.01, 0.15, 22.9], [0.01, 4.11, 23.21], [1.91, 6.28, 23.86], [1.91, 6.08, 38.28], [0.01, 0.16, 38.28], [0.01, 6.08, 36.82], [1.91, 0.16, 36.82], [0.01, 0.16, 35.35], [1.91, 6.08, 35.35], [1.91, 0.16, 33.89], [0.01, 6.08, 33.89], [1.91, 6.08, 32.43], [0.01, 0.16, 32.43], [0.01, 6.08, 30.97], [1.91, 0.16, 30.97], [0.01, 0.16, 29.49], [1.91, 6.09, 29.5], [1.91, 0.16, 28.01], [0.01, 6.07, 28.01], [1.91, 6.06, 26.58], [0.01, 0.16, 26.55], [0.01, 6.06, 24.99], [1.91, 0.17, 25.11], [1.91, 2.13, 38.28], [0.01, 4.11, 38.28], [0.01, 2.13, 36.82], [1.91, 4.11, 36.82], [0.01, 4.11, 35.35], [1.91, 2.13, 35.35], [1.91, 4.11, 33.89], [0.01, 2.13, 33.89], [1.91, 2.13, 32.43], [0.01, 4.11, 32.43], [0.01, 2.13, 30.97], [1.91, 4.11, 30.97], [0.01, 4.11, 29.5], [1.91, 2.13, 29.5], [1.91, 4.11, 28.02], [0.01, 2.15, 28.01], [1.91, 2.16, 26.58], [0.01, 4.11, 26.51], [0.01, 2.16, 24.99], [1.91, 4.11, 24.88]], "largest_force_eV_per_A": 0.039}, "run_times": ["structure search with the learned potential PET-MAD and D3 (68 atoms): 125 s on 16 vCPUs (AMD EPYC).", "r²SCAN+rVV10 potentials and edges of a bulk crystal in our DFT code (4 atoms): 4 s on 16 vCPUs (AMD EPYC).", "HSE06 band edges of a bulk crystal in our DFT code (4 atoms): 7 s on 16 vCPUs (AMD EPYC).", "r²SCAN+rVV10 relaxation of a slab in our DFT code, 5 runs (28 to 68 atoms): 27 to 633 s each on 16 vCPUs (AMD EPYC).", "r²SCAN+rVV10 single point of a slab in our DFT code, 5 runs (28 to 68 atoms): 15 to 375 s each on 16 vCPUs (AMD EPYC)."]}